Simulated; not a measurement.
{"property": "nucleation of a metal on a surface: a small cluster, flat against heaped", "metal": "Ir", "atoms": 6, "substrate": "Ta(110)", "series": ["Ir clusters on Ta(110), by the number of atoms", "Clusters of 6 atoms on Ta(110), by the metal", "Clusters of 6 Ir atoms, by the substrate"], "slab": "The slab was cut from the bulk crystal, and its lowest 48 atoms are held. Its cell has 96 atoms.", "method": "Plane-wave PAW DFT, with a dipole correction, a 3×3 k-mesh and 0.15 eV of Gaussian smearing, from which the energies are extrapolated to none. r²SCAN+rVV10 (cutoff 570 eV) chose the structures. RPBE (420 eV) and PBEsol (420 eV) relaxed those again wherever they give a value, with no wider search. Each of these has its own lattice constant. In the DFT code each final energy had a search for lower electronic states with collinear spins, which doesn't try every magnetic order. There is no spin–orbit, zero-point or thermal term, and no vibrations were calculated. The free atom is in each method's lowest state, which needn't be the real atom's.", "search": "The learned potentials PET-MAD-S v1.6.0 and PET-OMat-S v1.0.0 (with D3) relaxed 236 random, grown and altered starts, and any that split or came within 4.3 Å of its periodic image was dropped. r²SCAN+rVV10 at 450 eV on a 2×2 k-mesh shifted off Γ began to relax 11 of their low structures, and went on with 3, of which 2 had the full settings. A potential also chose some of the relaxations' steps, but every structure here ends on DFT's own forces (at most 0.06 eV/Å, or 0.08 in the other relaxed methods).", "definitions": "A cluster is heaped if an atom sits on top of others, or stands over 1.2 Å above one and clearly further from the slab, so an upright one counts. Any other is called flat, and can be tilted, puckered or even three-dimensional. Either may be a saddle. One under which a bond of the slab has parted counts apart, as reacted. Reactions, alloying and defects weren't searched for. But for their difference, the energies are of the lower of flat and heaped, and a positive binding is a gain.", "known_errors": "This method missed our own marks against measurements. In r²SCAN+rVV10, dimers' binding on metals had a median error of 47% (0.09 eV; always guessing the measured median gives 34%), too strong in 6 of 14, with the right sign in 10 of 11 changes over 0.1 eV. Lone atoms' binding, nearly all on metals, had a median error of 26% (0.53 eV; always guessing the measured median gives 15%), too strong in 21 of 26, with the right sign in 48 of 62 changes over 0.1 eV. Whether the flat cluster of six is the lower gave the observed wetting in 50 of 59 pairs, and wrongly said 'wets' in 9 and 'does not wet' in 0, while guessing that metals alone are wetted gets 50. No nitride, silica or passivated face was among these. A search of twice the effort from another seed, on 25 random pairs of this sort, ended over 0.1 eV lower for 8 of 129 structures and as much higher for 1 (by at most 1.2 eV, or 11% of that one's binding against free atoms). It found 6 forms that the first hadn't, and missed 3. With a denser mesh (and a metal one layer thicker) or a wider sheet, the binding per atom of 12 clusters of four against free atoms moved by at most 0.09 eV (2%). Heaped less flat moved by at most 0.11 eV (10% of its mean size), but for one case whose new search missed the lowest heap, by 2.0 eV.", "energies_eV": {"heaped less flat, for the whole cluster (positive if flat is lower)": {"r²SCAN+rVV10": 3.19, "RPBE": 3.06, "PBEsol": 2.99}, "binding per atom, against lone adatoms": {"r²SCAN+rVV10": -0.12, "RPBE": -0.17, "PBEsol": -0.05}, "binding of the last atom, against a lone adatom": {"r²SCAN+rVV10": -0.08, "RPBE": -0.14, "PBEsol": 0.0}, "energy per atom over the bulk metal": {"r²SCAN+rVV10": -0.73, "RPBE": -0.92, "PBEsol": -0.53}, "binding per atom, against free atoms": {"r²SCAN+rVV10": 8.31, "RPBE": 7.44, "PBEsol": 8.9}, "binding against two clusters, of 4 and 2 atoms": {"r²SCAN+rVV10": 0.16, "PBEsol": 0.25}, "binding against two clusters, of 3 and 3 atoms": {"r²SCAN+rVV10": 0.22, "RPBE": 0.14, "PBEsol": 0.28}}, "agreement_on_the_sign": {"heaped less flat, for the whole cluster (positive if flat is lower)": "all 3 methods agree", "binding per atom, against lone adatoms": "all 3 methods agree"}, "structures_in_r²SCAN+rVV10": {"surface_cell_ang": [[11.41, -8.07], [7.61, 10.76]], "flat": {"shape": "a line", "raised_atoms": 0, "distances_between_neighbours_ang": [2.8, 2.8, 2.83, 2.9, 2.9], "each_atom's_nearest_in_the_slab_ang": ["Ta 2.45, Ta 2.47", "Ta 2.47, Ta 2.48", "Ta 2.47, Ta 2.48", "Ta 2.46, Ta 2.49", "Ta 2.45, Ta 2.47", "Ta 2.45, Ta 2.49"], "heights_over_the_clean_slab's_highest_atom_but_H_ang": [1.81, 1.86, 1.87, 1.86, 1.81, 1.86], "largest_move_of_a_slab_atom_but_H_ang": 0.15, "bader_charge_e": -6.0, "atoms'_Hirshfeld_moments_muB": [0.0, 0.0, 0.0, 0.0, 0.0, 0.0], "moment_of_the_cell_muB": 0.0, "work_function_eV": 4.58, "binding_within_the_cluster_lifted_off_and_frozen_eV": 10.54, "binding_of_that_frozen_cluster_to_the_slab_eV": 39.29, "distance_to_its_periodic_image_ang": 5.5, "atoms_from_its_middle_ang": ["Ir 7.12 0.02 -0.04", "Ir 1.41 0.00 0.02", "Ir -1.41 0.00 0.02", "Ir -4.22 -0.01 0.02", "Ir -7.12 -0.01 -0.03", "Ir 4.22 0.01 0.01"], "nearest_slab_atoms_ang": ["Ta 6.17 -1.39 -1.81", "Ta -6.16 1.38 -1.81", "Ta 3.30 -1.39 -1.79", "Ta -3.30 1.38 -1.79", "Ta 0.45 -1.39 -1.77", "Ta -0.44 1.39 -1.77", "Ta -8.09 -1.42 -1.81", "Ta 8.10 1.42 -1.82", "Ta -2.40 -1.40 -1.77", "Ta 2.41 1.39 -1.77", "Ta -5.26 -1.38 -1.78", "Ta 5.27 1.37 -1.78", "Ta -9.02 1.30 -1.70", "Ta 9.02 -1.30 -1.70"]}, "heaped": {"shape": "three-dimensional", "raised_atoms": 1, "distances_between_neighbours_ang": [2.41, 2.48, 2.48, 2.66, 2.66], "each_atom's_nearest_in_the_slab_ang": ["Ta 3.42", "Ta 2.57, Ta 2.57, Ta 2.81", "Ta 2.45, Ta 2.48, Ta 2.66, Ta 2.82", "Ta 2.45, Ta 2.48, Ta 2.66, Ta 2.82", "Ta 2.46, Ta 2.52, Ta 2.61", "Ta 2.46, Ta 2.52, Ta 2.61"], "heights_over_the_clean_slab's_highest_atom_but_H_ang": [3.22, 2.17, 1.67, 1.67, 1.76, 1.76], "largest_move_of_a_slab_atom_but_H_ang": 0.36, "bader_charge_e": -5.36, "atoms'_Hirshfeld_moments_muB": [0.0, 0.0, 0.0, 0.0, 0.0, 0.0], "moment_of_the_cell_muB": 0.0, "work_function_eV": 4.77, "binding_within_the_cluster_lifted_off_and_frozen_eV": 15.85, "binding_of_that_frozen_cluster_to_the_slab_eV": 30.8, "distance_to_its_periodic_image_ang": 8.9, "atoms_from_its_middle_ang": ["Ir -1.19 0.84 1.18", "Ir 0.58 -0.41 0.13", "Ir -0.90 2.76 -0.37", "Ir -2.90 -0.07 -0.37", "Ir 1.22 -2.96 -0.28", "Ir 3.20 -0.16 -0.28"], "nearest_slab_atoms_ang": ["Ta -1.99 1.40 -2.10", "Ta -0.05 -4.10 -2.05", "Ta 3.84 1.42 -2.05", "Ta -3.99 -1.49 -2.10", "Ta 0.07 4.26 -2.10", "Ta 1.98 -1.40 -2.10", "Ta 0.95 1.37 -1.69", "Ta -0.98 -1.35 -1.69", "Ta 2.91 -4.11 -1.91", "Ta 4.84 -1.38 -1.91", "Ta -2.83 4.13 -1.90", "Ta -4.84 1.29 -1.90"]}}, "lone_adatom": {"binding_against_the_free_atom_eV": {"r²SCAN+rVV10": 8.43, "RPBE": 7.61, "PBEsol": 8.95}, "in_r²SCAN+rVV10": {"each_atom's_nearest_in_the_slab_ang": ["Ta 2.45, Ta 2.45, Ta 2.81, Ta 2.81"], "heights_over_the_clean_slab's_highest_atom_but_H_ang": [1.72], "largest_move_of_a_slab_atom_but_H_ang": 0.11, "bader_charge_e": -1.21, "atoms'_Hirshfeld_moments_muB": [0.0], "moment_of_the_cell_muB": 0.0, "work_function_eV": 4.85}}, "free_atom's_unpaired_electrons": {"r²SCAN+rVV10": 3.0, "RPBE": 3.0, "PBEsol": 3.0}, "bulk_metal_cohesive_energy_eV": {"r²SCAN+rVV10": 7.58, "RPBE": 6.53, "PBEsol": 8.38}, "clean_slab_in_r²SCAN+rVV10": {"work_function_eV": 4.99}, "other_runs": "Those of the lone adatom, the clean slab and the other references are in this pair's record of two atoms, and each smaller cluster's in its own.", "run_times": ["search for a cluster's structures on the learned potential PET-MAD-S v1.6.0 (102 atoms): 961 s on 8 vCPUs (AMD EPYC).", "search for a cluster's structures on the learned potential PET-OMat-S v1.0.0 (102 atoms): 729 s on 8 vCPUs (AMD EPYC).", "relaxation of a cluster on the slab, with no result as it ran out of memory, 11 runs: 912 to 1,452 s each on 16 vCPUs (AMD EPYC, Intel Xeon).", "r²SCAN+rVV10 points of a first look at a cluster (first steps chosen on PET-MAD-S v1.6.0, corrected to them), in the DFT code, 6 runs (102 atoms): 405 to 1,075 s each on 32 vCPUs (AMD EPYC, Intel Xeon).", "r²SCAN+rVV10 points of a first look at a cluster (first steps chosen on PET-OMat-S v1.0.0, corrected to them), in the DFT code, 5 runs (102 atoms): 384 to 803 s each on 32 vCPUs (AMD EPYC, Intel Xeon).", "r²SCAN+rVV10 points that relax a cluster (first steps chosen on PET-MAD-S v1.6.0, corrected to them), in the DFT code (102 atoms): 792 s on 8 vCPUs (Intel Xeon).", "r²SCAN+rVV10 points that relax a cluster (first steps chosen on PET-OMat-S v1.0.0, corrected to them), in the DFT code (102 atoms): 365 s on 8 vCPUs (Intel Xeon).", "r²SCAN+rVV10 points that relax a cluster, with the search for lower states (first steps chosen on PET-OMat-S v1.0.0, corrected to them), in the DFT code (102 atoms): 1,287 s on 32 vCPUs (AMD EPYC).", "r²SCAN+rVV10 points that relax a cluster, with the search for lower states (first steps chosen on PET-MAD-S v1.6.0, corrected to them), in the DFT code (102 atoms): 3,167 s on 32 vCPUs (AMD EPYC).", "RPBE points that relax a cluster, with the search for lower states (first steps chosen on PET-OMat-S v1.0.0, corrected to them), in the DFT code (102 atoms): 392 s on 32 vCPUs (AMD EPYC).", "PBEsol points that relax a cluster, with the search for lower states (first steps chosen on PET-OMat-S v1.0.0, corrected to them), in the DFT code (102 atoms): 842 s on 32 vCPUs (Intel Xeon).", "r²SCAN+rVV10 single points of a cluster lifted off its slab, with the search for lower states, in the DFT code, 2 runs (6 atoms): 971 to 2,450 s each on 8 vCPUs (AMD EPYC, Intel Xeon).", "RPBE points that relax a cluster, with the search for lower states (first steps chosen on PET-MAD-S v1.6.0, corrected to them), in the DFT code (102 atoms): 503 s on 32 vCPUs (AMD EPYC).", "PBEsol points that relax a cluster, with the search for lower states (first steps chosen on PET-MAD-S v1.6.0, corrected to them), in the DFT code (102 atoms): 707 s on 32 vCPUs (Intel Xeon)."]}